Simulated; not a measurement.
{"subject": "Diffusion of Mg along the coincidence interface of Cu(111) with C-terminated 3C-SiC(-1-1-1)", "series": ["Solutes and the host's own atoms diffusing along the coincidence interface of Cu(111) with C-terminated 3C-SiC(-1-1-1), in which the moving element changes", "Diffusion of Mg along interfaces of Cu (fcc), in which the liner or cap changes"], "method": "Plane-wave PAW r²SCAN, at a cutoff of 450 eV, with no spin–orbit coupling, zero-point energy, tunnelling or entropy. The periodic cell has 163 sites and one defect, 9.1 Å from its images. Its size is fixed, as are the atoms at its second interface, 14.4 Å away through the Cu and 10.3 Å on the other side. The perfect crystal's cell has 108 sites, and meshes that are about as dense. A learned potential proposed the defect's forms and the hops between them, some of several atoms at once, from 4.5 Å into the Cu, where heights are negative, to 1.0 Å beyond the interface. The guest wasn't tried on the sites of the SiC or inside that, where it may lie lower. An optimiser of ours then relaxed on r²SCAN's forces the forms that might be lowest, and the forms and saddles of the lowest routes, aiming at 0.03 eV/Å, on 6 k-points and with a Gaussian smearing of 0.25 eV. Those runs had no spin. It passed by those of the host's hops that the potential, corrected by the case's DFT results, put about 0.3 eV or more under their route's top. Hops in which atoms pass from site to site in a ring round the cell were left out. Each relaxed hop was traced from end to end, in steps that move no atom by more than about 1 Å, so a short one may have no points but its ends and its top. No frequencies were calculated. Each energy is a single point on 34 k-points, with a search for lower electronic states, extrapolated from a smearing of 0.15 eV. There the program solves a few k-points and interpolates to the rest, and the search's trials take a coarser mesh. The other methods are such single points on r²SCAN's deciding structures, on 34 k-points, scaled to their own volume of Cu: PBEsol (390 eV, lengths × 0.9964) and RPBE (390 eV, lengths × 1.0269). Lengths, charges and moments are r²SCAN's. A route is a chain of hops that carries Mg on without end, at least partly along the named direction, and its migration barrier is its highest point over that defect's lowest form. A guest and its vacancy or extra atom travel together, within about half the cell's width, so routes on which they part are left out. Each activation energy counts from the lowest state in its own cell, so where the interface binds the mover it can have a higher one than the crystal and still carry more. An activation energy adds the cost of forming that defect from the lowest state of Mg in the same cell, with the host's atoms taken from or given to the perfect crystal.", "known_errors": "In random cases without a gap, a second search, twice as hard and on another potential, changed the easiest direction's value by 0.03 eV on average (2% of the mean value), and by over 0.1 eV in 4 of 32, and the other direction's by 0.02 eV on average (1% of the mean value), and by over 0.1 eV in 3 of 32. In tests, mostly of metals' grain boundaries, a new search in a cell of about twice the area changed the easiest direction's value by 0.15 eV on average (8% of the mean value), and by over 0.1 eV in 7 of 12, and the other direction's by 0.13 eV on average (6% of the mean value), and by over 0.1 eV in 3 of 11. One ordered boundary or interface at 0 K isn't a real one, which is more disordered and has many routes.", "lab_check": "This sort missed its lab check, of activation energies along wires' interfaces. Differences between liners or caps were off by 0.39 eV, or 128% of their measured size. Real liners and caps are often amorphous, and ours are crystals.", "clean_interface": {"method": "r²SCAN", "surface_cells_of_wire_and_partner": [13, 9], "angle_between_their_shortest_lattice_vectors_deg": 13.9, "wire_strain_percent": 0, "partner_principal_strains_percent": [-1.4, -1.4], "wire_thickness_A": 14.4, "partner_thickness_A": 10.3, "wire_atoms_in_a_full_layer": 13, "wire_atoms_added_at_the_interface": 0, "wires_outer_layers": [{"atoms": 13, "spacing_from_the_partners_first_layer_A": 1.86}], "pairs_across_the_interface": {"Cu-C": {"shortest_A": 1.98, "within_2.5_A": {"pairs_per_nm2": 26.4, "mean_A": 2.25}}, "Cu-Si": {"shortest_A": 2.51, "within_2.92_A": {"pairs_per_nm2": 16.7, "mean_A": 2.69}}}, "work_of_separation_J_m2": 3.07, "work_of_parting_one_layer_within_the_wire_J_m2": 3.39, "found_by": "learned potentials' searches over translations and the number of the wire's atoms, with the lowest forms relaxed in r²SCAN. The orientation and termination were chosen, and the interface was kept sharp."}, "in_the_perfect_crystal": [{"defect": "Mg on a site", "searched": {"PET-MAD": {"starts": 5, "forms": 1}, "r²SCAN": {"forms": 1}}, "forms": [{"form": "A", "Mg": {"neighbours_A": {"Cu": [2.58, 2.58, 2.58, 2.58, 2.58, 2.58, 2.58, 2.58, 2.58, 2.58, 2.58, 2.58]}, "next_atom_beyond_those_A": 3.57, "Voronoi_volume_A3": 12.2, "from_the_nearest_Cu_site_A": 0.0, "Bader_charge_e": 1.59}, "over_the_lowest_form_eV": {"r²SCAN": 0.0}}], "lowest_form_over_the_lowest_state_of_Mg_here_eV": {"r²SCAN": 0.0, "PBEsol": 0.0, "RPBE": 0.0}}, {"defect": "Mg in place of Cu, with one Cu vacancy", "searched": {"PET-MAD": {"starts": 20, "forms": 6, "paths": 9}, "r²SCAN": {"forms": 2, "paths": 2, "further_tops_looked_at": 1}}, "forms": [{"form": "A", "Mg": {"neighbours_A": {"Cu": [2.53, 2.53, 2.53, 2.53, 2.57, 2.57, 2.66, 2.66, 2.66, 2.66, 2.74]}, "next_atom_beyond_those_A": 3.36, "Voronoi_volume_A3": 13.7, "from_the_nearest_Cu_site_A": 0.22, "Bader_charge_e": 1.58}, "emptiest_Cu_site_before_it_was_emptied": {"neighbours_A": {"Cu": [2.53, 2.53, 2.53, 2.53, 2.53, 2.53, 2.53, 2.53, 2.53, 2.53, 2.53, 2.53]}, "next_atom_beyond_those_A": 3.58, "Voronoi_volume_A3": 11.4}, "nearest_atom_to_that_site_now_A": 2.31, "Mg_to_that_A": 2.31, "over_the_lowest_form_eV": {"r²SCAN": 0.0}}, {"form": "B", "Mg": {"neighbours_A": {"Cu": [2.57, 2.58, 2.58, 2.58, 2.58, 2.58, 2.58, 2.59, 2.59, 2.59, 2.59, 2.59]}, "next_atom_beyond_those_A": 3.55, "Voronoi_volume_A3": 12.2, "from_the_nearest_Cu_site_A": 0.02, "Bader_charge_e": 1.59}, "emptiest_Cu_site_before_it_was_emptied": {"neighbours_A": {"Cu": [2.53, 2.53, 2.53, 2.53, 2.53, 2.53, 2.53, 2.53, 2.53, 2.53, 2.53, 2.53]}, "next_atom_beyond_those_A": 3.58, "Voronoi_volume_A3": 11.4}, "nearest_atom_to_that_site_now_A": 2.46, "Mg_to_that_A": 4.36, "over_the_lowest_form_eV": {"r²SCAN": 0.14}}], "lowest_form_over_the_lowest_state_of_Mg_here_eV": {"r²SCAN": 1.02, "PBEsol": 1.09, "RPBE": 0.89}, "main_hops": [{"hop": 1, "between_forms": ["A", "A"], "atoms_that_move_A": [["Mg", 2.08]], "Mg_at_the_top": {"neighbours_A": {"Cu": [2.42, 2.42, 2.42, 2.42, 2.77, 2.77, 2.77, 2.77]}, "next_atom_beyond_those_A": 3.29, "Voronoi_volume_A3": 15.1, "Bader_charge_e": 1.58}, "top_over_its_two_ends_eV": {"r²SCAN": [0.35, 0.35]}, "top_over_the_lowest_form_eV": {"r²SCAN": 0.35}}, {"hop": 2, "between_forms": ["A", "B"], "atoms_that_move_A": [["Cu", 2.44]], "Cu_at_the_top": {"neighbours_A": {"Cu": [2.33, 2.34, 2.34, 2.34]}, "next_atom_beyond_those_A": 2.7, "Voronoi_volume_A3": 14.4, "Bader_charge_e": 0.04}, "top_over_its_two_ends_eV": {"r²SCAN": [0.77, 0.63]}, "top_over_the_lowest_form_eV": {"r²SCAN": 0.77}}], "lowest_route_in_any_direction": {"hops_in_a_repeat": 7, "repeat_A": 2.53, "highest_hop": 2, "migration_barrier_eV": {"r²SCAN": 0.77, "PBEsol": 0.79, "RPBE": 0.66}}}, {"defect": "Mg as an interstitial, or on a site beside an interstitial Cu atom", "not_calculated": "The learned potential put this defect's forms, and any routes that it found, over 1 eV above another's."}], "at_the_interface": [{"defect": "Mg on a site", "searched": {"PET-MAD": {"starts": 26, "forms": 10}, "r²SCAN": {"forms": 1}}, "forms": [{"form": "A", "Mg": {"height_A": -0.61, "neighbours_A": {"C": [2.26, 2.29, 2.41], "Cu": [2.5, 2.52, 2.57, 2.63, 2.63, 2.73, 2.77, 2.77, 2.84], "Si": [2.72, 2.82, 2.85]}, "next_atom_beyond_those_A": 3.72, "Voronoi_volume_A3": 11.7, "from_the_nearest_Cu_site_A": 0.43, "Bader_charge_e": 1.65}, "over_the_lowest_form_eV": {"r²SCAN": 0.0}}], "lowest_form_over_the_lowest_state_of_Mg_here_eV": {"r²SCAN": 0.0, "PBEsol": 0.0, "RPBE": 0.0}}, {"defect": "Mg in place of Cu, with one Cu vacancy", "searched": {"PET-MAD": {"starts": 240, "forms": 210, "paths": 177}, "r²SCAN": {"forms": 14, "paths": 12, "further_tops_looked_at": 8}}, "forms": [{"form": "A", "Mg": {"height_A": -0.61, "neighbours_A": {"C": [2.26, 2.28, 2.38], "Cu": [2.46, 2.47, 2.66, 2.73, 2.74, 2.77, 2.92, 2.93], "Si": [2.72, 2.79, 2.83]}, "next_atom_beyond_those_A": 3.54, "Voronoi_volume_A3": 13.0, "from_the_nearest_Cu_site_A": 0.47, "Bader_charge_e": 1.65}, "emptiest_Cu_site_before_it_was_emptied": {"height_A": -0.91, "neighbours_A": {"C": [2.29, 2.49, 2.94], "Cu": [2.43, 2.47, 2.47, 2.52, 2.55, 2.56, 2.57, 2.57, 2.61], "Si": [2.51]}, "next_atom_beyond_those_A": 3.51, "Voronoi_volume_A3": 11.3}, "nearest_atom_to_that_site_now_A": 2.25, "Mg_to_that_A": 2.27, "over_the_lowest_form_eV": {"r²SCAN": 0.0}}, {"form": "B", "Mg": {"height_A": -0.61, "neighbours_A": {"C": [2.21, 2.33, 2.4], "Cu": [2.5, 2.53, 2.59, 2.69, 2.74, 2.8, 2.8, 2.82], "Si": [2.72, 2.76, 2.87]}, "next_atom_beyond_those_A": 3.71, "Voronoi_volume_A3": 12.7, "from_the_nearest_Cu_site_A": 0.41, "Bader_charge_e": 1.64}, "emptiest_Cu_site_before_it_was_emptied": {"height_A": -0.87, "neighbours_A": {"C": [2.27, 2.46, 2.89], "Cu": [2.42, 2.49, 2.49, 2.54, 2.56, 2.57, 2.58, 2.6, 2.61], "Si": [2.71]}, "next_atom_beyond_those_A": 3.08, "Voronoi_volume_A3": 11.4}, "nearest_atom_to_that_site_now_A": 2.28, "Mg_to_that_A": 2.47, "over_the_lowest_form_eV": {"r²SCAN": 0.08}}, {"form": "C", "Mg": {"height_A": -0.82, "neighbours_A": {"C": [2.33, 2.39, 2.67], "Cu": [2.44, 2.5, 2.62, 2.62, 2.64, 2.68, 2.73, 2.78], "Si": [2.46]}, "next_atom_beyond_those_A": 3.43, "Voronoi_volume_A3": 13.0, "from_the_nearest_Cu_site_A": 0.3, "Bader_charge_e": 1.63}, "emptiest_Cu_site_before_it_was_emptied": {"height_A": -0.87, "neighbours_A": {"C": [2.27, 2.46, 2.89], "Cu": [2.42, 2.49, 2.49, 2.54, 2.56, 2.57, 2.58, 2.6, 2.61], "Si": [2.71]}, "next_atom_beyond_those_A": 3.08, "Voronoi_volume_A3": 11.4}, "nearest_atom_to_that_site_now_A": 2.29, "Mg_to_that_A": 2.33, "over_the_lowest_form_eV": {"r²SCAN": 0.46}}, {"form": "D", "Mg": {"height_A": -0.76, "neighbours_A": {"C": [2.22, 2.3], "Cu": [2.44, 2.45, 2.58, 2.59, 2.67], "Si": [2.58]}, "next_atom_beyond_those_A": 2.97, "Voronoi_volume_A3": 13.7, "from_the_nearest_Cu_site_A": 1.24, "Bader_charge_e": 1.63}, "emptiest_Cu_site_before_it_was_emptied": {"height_A": -0.96, "neighbours_A": {"C": [2.04], "Cu": [2.42, 2.47, 2.5, 2.54, 2.55, 2.56, 2.56, 2.56, 2.57], "Si": [2.71]}, "next_atom_beyond_those_A": 3.01, "Voronoi_volume_A3": 11.3}, "nearest_atom_to_that_site_now_A": 1.49, "Mg_to_that_A": 1.49, "host_atoms_well_off_their_sites": 1, "over_the_lowest_form_eV": {"r²SCAN": 0.59}}], "lowest_form_over_the_lowest_state_of_Mg_here_eV": {"r²SCAN": 0.31, "PBEsol": 0.45, "RPBE": 0.28}, "main_hops": [{"hop": 1, "between_forms": ["one that isn't listed", "one that isn't listed"], "atoms_that_move_A": [["Cu", 2.58]], "Cu_at_the_top": {"height_A": -0.83, "neighbours_A": {"C": [2.14, 2.61], "Cu": [2.28, 2.33, 2.4, 2.71], "Si": [2.73]}, "next_atom_beyond_those_A": 2.78, "Voronoi_volume_A3": 13.8, "Bader_charge_e": 0.28}, "top_over_the_lowest_form_eV": {"r²SCAN": 0.91}}, {"hop": 2, "between_forms": ["C", "D"], "atoms_that_move_A": [["Cu", 1.86], ["Mg", 1.19], ["Cu", 0.84]], "Mg_at_the_top": {"height_A": -0.82, "neighbours_A": {"C": [2.31, 2.51, 2.58], "Cu": [2.39, 2.47, 2.52, 2.65, 2.69, 2.7, 2.7, 2.78], "Si": [2.46]}, "next_atom_beyond_those_A": 3.54, "Voronoi_volume_A3": 12.5, "Bader_charge_e": 1.62}, "top_over_its_two_ends_eV": {"r²SCAN": [0.52, 0.39]}, "top_over_the_lowest_form_eV": {"r²SCAN": 0.98}}], "lowest_route_along_[-101]": {"hops_in_a_repeat": 22, "repeat_A": {"[-101]": 2.53, "[1-21]": 8.76}, "highest_hop": 2, "migration_barrier_eV": {"r²SCAN": 0.98, "PBEsol": 1.02, "RPBE": 0.77}}, "lowest_route_along_[1-21]": {"hops_in_a_repeat": 22, "repeat_A": {"[-101]": 2.53, "[1-21]": 8.76}, "highest_hop": 2, "migration_barrier_eV": {"r²SCAN": 0.98, "PBEsol": 1.02, "RPBE": 0.77}}}, {"defect": "Mg as an interstitial, or on a site beside an interstitial Cu atom", "not_calculated": "The learned potential put this defect's forms, and any routes that it found, over 1 eV above another's."}], "result": {"in the perfect crystal": {"carried_in_r²SCAN_by": "Mg in place of Cu, with one Cu vacancy", "activation_energy_eV": {"r²SCAN": 1.79, "PBEsol": 1.88, "RPBE": 1.54}}, "along [-101]": {"carried_in_r²SCAN_by": "Mg in place of Cu, with one Cu vacancy", "activation_energy_eV": {"r²SCAN": 1.29, "PBEsol": 1.47, "RPBE": 1.04}}, "along [1-21]": {"carried_in_r²SCAN_by": "Mg in place of Cu, with one Cu vacancy", "activation_energy_eV": {"r²SCAN": 1.29, "PBEsol": 1.47, "RPBE": 1.04}}, "segregation_energy_eV_negative_if_bound": {"r²SCAN": -1.05, "PBEsol": -0.97, "RPBE": -0.9}, "easiest_top_over_the_lowest_state_in_the_perfect_crystal_eV": {"r²SCAN": 0.24, "PBEsol": 0.5, "RPBE": 0.14}, "easiest_direction_less_the_perfect_crystal_eV": {"r²SCAN": -0.5, "PBEsol": -0.41, "RPBE": -0.5}, "agreement": "The methods agree on the sign. In r²SCAN, PBEsol and RPBE the activation energy is lower along the interface. They span 0.09 eV, or 18% of the largest.", "with_the_segregation_energy_counted": {"about": "That difference plus the segregation energy is the change in the activation energy of the flux of Mg, while it's dilute and in equilibrium with the perfect crystal. A strongly bound one soon fills its sites, and then gains less.", "easiest_direction_less_the_perfect_crystal_eV": {"r²SCAN": -1.55, "PBEsol": -1.38, "RPBE": -1.4}, "agreement": "The methods agree on the sign. In r²SCAN, PBEsol and RPBE that flux has a lower activation energy along the interface. They span 0.17 eV, or 11% of the largest."}, "log10_rates": {"about": "The common logarithm of (kT/h) exp(−E/kT), per second, with that activation energy as E. The prefactor is assumed, and entropies and correlation are left out, so it may be off by a few powers of ten.", "at_100_C": {"easiest direction": {"r²SCAN": -4.5, "PBEsol": -7.0, "RPBE": -1.2, "spread": 5.8}, "perfect crystal": {"r²SCAN": -11.3, "PBEsol": -12.5, "RPBE": -7.9, "spread": 4.6}}, "at_400_C": {"easiest direction": {"r²SCAN": 3.5, "PBEsol": 2.1, "RPBE": 5.4, "spread": 3.3}, "perfect crystal": {"r²SCAN": -0.3, "PBEsol": -0.9, "RPBE": 1.6, "spread": 2.5}}}}, "structures": {"of": "Mg in place of Cu, with one Cu vacancy, at the interface, relaxed in r²SCAN", "cell_A": [[8.8487, 2.1895, 0.0], [-6.3205, 6.5684, 0.0], [0.0, 0.0, 24.6943]], "interface_at_z_A": 12.35, "symbols": "C C C C C C C C C Si Si Si Si Si Si Si Si Si Cu Cu Cu Cu Cu Cu Cu Cu Cu Cu Cu Cu Cu C C C C C C C C C Si Si Si Si Si Si Si Si Si C C C C C C C C C Si Si Si Si Si Si Si Si Si C C C C C C C C C Si Si Si Si Si Si Si Si Si Cu Cu Cu Cu Cu Cu Cu Cu Cu Cu Cu Cu Cu Cu Cu Cu Cu Cu Cu Cu Cu Cu Cu Cu Cu Cu Cu Cu Cu Cu Cu Cu Cu Cu Cu Cu Cu Cu Cu Cu Cu Cu Cu Cu Cu Cu Cu Cu Cu Cu Cu Cu Cu Cu Cu Cu Cu Cu Cu Cu Cu Cu Cu Cu Cu Cu Cu Cu Cu Cu Cu Cu Cu Cu Cu Cu Mg", "lowest_form_A": [[4.63, 6.55, 20.83], [0.0, 0.0, 20.83], [1.68, 5.85, 20.83], [-2.1, 2.19, 20.83], [5.89, 1.47, 20.83], [-1.26, 5.11, 20.84], [3.79, 3.65, 20.83], [-3.38, 7.29, 20.83], [0.86, 2.93, 20.83], [-2.52, 3.89, 21.5], [-4.64, 6.06, 21.48], [3.36, 5.35, 21.5], [-0.4, 1.71, 21.48], [1.25, 7.56, 21.48], [0.43, 4.63, 21.5], [5.48, 3.18, 21.5], [-1.69, 6.81, 21.5], [2.54, 2.43, 21.5], [5.08, 4.35, 23.7], [3.79, 6.54, 23.66], [0.0, 0.0, 23.53], [-1.2, 2.2, 23.7], [-2.51, 4.33, 23.79], [-3.81, 6.51, 23.7], [1.3, 2.2, 23.66], [0.04, 4.42, 23.79], [-1.32, 6.58, 23.79], [3.76, 2.18, 23.7], [2.54, 4.41, 23.7], [1.23, 6.62, 23.7], [6.3, 2.21, 23.66], [-0.44, 8.05, 13.24], [3.78, 3.67, 13.24], [2.96, 0.74, 13.25], [1.67, 5.83, 13.29], [0.83, 2.92, 13.29], [-0.01, 0.0, 13.33], [-1.26, 5.07, 13.22], [6.72, 4.38, 13.28], [-4.21, 4.39, 13.3], [1.24, 7.55, 13.86], [5.48, 3.17, 13.9], [-1.67, 6.77, 13.82], [3.37, 5.37, 13.89], [2.5, 2.44, 13.89], [-4.63, 6.1, 13.88], [0.41, 4.61, 13.89], [-0.44, 1.7, 13.88], [-2.52, 3.89, 13.9], [5.47, 3.17, 15.79], [3.37, 5.36, 15.79], [2.53, 2.44, 15.79], [1.25, 7.54, 15.78], [0.41, 4.62, 15.79], [-0.43, 1.71, 15.79], [-1.68, 6.8, 15.75], [-2.53, 3.89, 15.8], [-4.64, 6.09, 15.79], [7.16, 2.68, 16.41], [5.05, 4.87, 16.42], [4.21, 1.94, 16.4], [2.94, 7.06, 16.4], [2.1, 4.14, 16.41], [1.26, 1.22, 16.41], [-0.01, 6.33, 16.41], [-0.85, 3.4, 16.42], [-2.95, 5.6, 16.41], [5.06, 4.86, 18.31], [2.95, 7.06, 18.3], [2.11, 4.14, 18.31], [7.16, 2.68, 18.31], [-0.01, 6.33, 18.31], [-0.84, 3.41, 18.32], [4.21, 1.94, 18.3], [-2.95, 5.59, 18.31], [1.26, 1.22, 18.31], [-2.1, 2.19, 18.94], [4.63, 6.57, 18.93], [3.79, 3.65, 18.93], [-0.0, 0.0, 18.93], [1.68, 5.84, 18.93], [0.85, 2.92, 18.94], [5.89, 1.46, 18.93], [-1.27, 5.11, 18.94], [-3.38, 7.29, 18.93], [6.34, 3.67, 1.09], [5.05, 5.83, 1.11], [-5.06, 5.83, 1.05], [0.03, 1.46, 1.06], [-1.24, 3.65, 1.12], [-2.52, 5.83, 1.12], [2.55, 1.45, 1.09], [1.3, 3.64, 1.11], [0.01, 5.86, 1.12], [5.07, 1.48, 1.12], [3.81, 3.65, 1.11], [2.52, 5.84, 1.09], [1.27, 8.05, 1.05], [7.62, 2.93, 3.14], [-2.51, 2.93, 3.17], [-3.78, 5.11, 3.16], [1.29, 0.73, 3.14], [0.03, 2.92, 3.16], [-1.24, 5.11, 3.18], [-2.5, 7.3, 3.17], [2.56, 2.91, 3.17], [1.29, 5.11, 3.17], [0.03, 7.32, 3.16], [5.09, 2.94, 3.17], [3.8, 5.11, 3.17], [2.55, 7.31, 3.14], [-2.5, 4.39, 5.22], [-3.75, 6.58, 5.22], [1.3, 2.19, 5.22], [0.04, 4.38, 5.23], [-1.21, 6.58, 5.23], [3.84, 2.19, 5.23], [2.56, 4.38, 5.24], [1.31, 6.57, 5.23], [6.36, 2.2, 5.23], [5.09, 4.39, 5.23], [3.82, 6.58, 5.22], [0.04, 0.01, 5.21], [-1.23, 2.2, 5.22], [-1.23, 3.66, 7.29], [-2.47, 5.85, 7.28], [2.58, 1.47, 7.27], [1.32, 3.64, 7.3], [0.07, 5.84, 7.3], [5.12, 1.47, 7.3], [3.85, 3.65, 7.31], [2.58, 5.83, 7.29], [1.32, 8.04, 7.28], [6.36, 3.67, 7.29], [5.1, 5.85, 7.29], [-5.01, 5.85, 7.27], [0.04, 1.47, 7.27], [0.03, 2.94, 9.35], [-1.19, 5.14, 9.36], [-2.45, 7.3, 9.32], [2.62, 2.9, 9.39], [1.35, 5.07, 9.38], [0.08, 7.28, 9.37], [5.14, 2.92, 9.39], [3.87, 5.1, 9.37], [2.6, 7.3, 9.35], [7.65, 2.94, 9.34], [-2.49, 2.97, 9.38], [-3.72, 5.15, 9.34], [1.32, 0.76, 9.32], [1.21, 2.29, 11.39], [0.01, 4.46, 11.45], [2.67, 4.34, 11.48], [1.45, 6.48, 11.39], [6.53, 2.07, 11.39], [5.17, 4.4, 11.51], [4.0, 6.6, 11.38], [0.08, 0.01, 11.35], [-1.29, 2.23, 11.4], [-2.38, 4.61, 11.45], [-3.78, 6.67, 11.34], [4.1, 1.98, 11.74]], "top_of_the_easiest_route_A": [[4.63, 6.55, 20.83], [0.0, 0.0, 20.83], [1.68, 5.85, 20.83], [-2.1, 2.19, 20.83], [5.89, 1.47, 20.83], [-1.26, 5.11, 20.84], [3.79, 3.65, 20.83], [-3.38, 7.29, 20.83], [0.86, 2.93, 20.83], [-2.52, 3.89, 21.5], [-4.64, 6.06, 21.48], [3.36, 5.35, 21.5], [-0.4, 1.71, 21.48], [1.25, 7.56, 21.48], [0.43, 4.63, 21.5], [5.48, 3.18, 21.5], [-1.69, 6.81, 21.5], [2.54, 2.43, 21.5], [5.08, 4.35, 23.7], [3.79, 6.54, 23.66], [0.0, 0.0, 23.53], [-1.2, 2.2, 23.7], [-2.51, 4.33, 23.79], [-3.81, 6.51, 23.7], [1.3, 2.2, 23.66], [0.04, 4.42, 23.79], [-1.32, 6.58, 23.79], [3.76, 2.18, 23.7], [2.54, 4.41, 23.7], [1.23, 6.62, 23.7], [6.3, 2.21, 23.66], [-0.43, 7.98, 13.23], [3.82, 3.61, 13.26], [2.94, 0.7, 13.32], [1.66, 5.76, 13.24], [0.82, 2.9, 13.28], [-0.01, -0.04, 13.32], [-1.27, 5.07, 13.28], [6.73, 4.34, 13.28], [-4.22, 4.33, 13.3], [1.26, 7.48, 13.82], [5.48, 3.1, 13.89], [-1.69, 6.78, 13.9], [3.35, 5.29, 13.86], [2.52, 2.41, 13.86], [-4.65, 6.05, 13.88], [0.42, 4.58, 13.97], [-0.42, 1.66, 13.88], [-2.53, 3.85, 13.9], [5.48, 3.13, 15.79], [3.37, 5.32, 15.78], [2.52, 2.42, 15.78], [1.26, 7.5, 15.76], [0.41, 4.6, 15.83], [-0.43, 1.68, 15.79], [-1.69, 6.79, 15.8], [-2.53, 3.86, 15.8], [-4.64, 6.05, 15.79], [7.17, 2.64, 16.4], [5.05, 4.83, 16.41], [4.21, 1.92, 16.41], [2.94, 7.02, 16.4], [2.11, 4.11, 16.42], [1.26, 1.19, 16.4], [-0.0, 6.31, 16.42], [-0.85, 3.37, 16.43], [-2.95, 5.57, 16.42], [5.06, 4.85, 18.31], [2.95, 7.04, 18.3], [2.11, 4.12, 18.32], [7.16, 2.66, 18.3], [-0.0, 6.32, 18.32], [-0.84, 3.39, 18.32], [4.21, 1.93, 18.31], [-2.95, 5.58, 18.31], [1.26, 1.2, 18.31], [-2.1, 2.17, 18.93], [4.63, 6.55, 18.93], [3.79, 3.64, 18.94], [0.0, -0.02, 18.92], [1.68, 5.83, 18.94], [0.85, 2.9, 18.94], [5.9, 1.45, 18.94], [-1.26, 5.1, 18.94], [-3.37, 7.28, 18.93], [6.34, 3.72, 1.1], [5.05, 5.88, 1.11], [-5.06, 5.88, 1.05], [0.02, 1.5, 1.05], [-1.24, 3.7, 1.12], [-2.53, 5.88, 1.12], [2.55, 1.5, 1.09], [1.29, 3.69, 1.11], [0.01, 5.9, 1.12], [5.07, 1.53, 1.1], [3.8, 3.7, 1.11], [2.52, 5.88, 1.09], [1.27, 8.1, 1.05], [7.61, 3.02, 3.14], [-2.51, 3.02, 3.17], [-3.78, 5.2, 3.15], [1.28, 0.82, 3.13], [0.03, 3.0, 3.16], [-1.25, 5.21, 3.16], [-2.5, 7.4, 3.15], [2.56, 3.01, 3.16], [1.28, 5.2, 3.16], [0.03, 7.41, 3.15], [5.08, 3.02, 3.17], [3.8, 5.2, 3.17], [2.54, 7.4, 3.13], [-2.51, 4.53, 5.22], [-3.77, 6.71, 5.2], [1.3, 2.32, 5.21], [0.02, 4.51, 5.21], [-1.23, 6.72, 5.2], [3.83, 2.33, 5.23], [2.56, 4.51, 5.22], [1.3, 6.71, 5.2], [6.36, 2.34, 5.22], [5.08, 4.52, 5.23], [3.82, 6.71, 5.21], [0.03, 0.14, 5.21], [-1.24, 2.33, 5.22], [-1.25, 3.84, 7.28], [-2.48, 6.05, 7.25], [2.56, 1.64, 7.27], [1.28, 3.81, 7.24], [0.03, 6.03, 7.24], [5.12, 1.66, 7.29], [3.83, 3.83, 7.31], [2.59, 6.01, 7.25], [1.32, 8.2, 7.3], [6.36, 3.84, 7.3], [5.09, 6.02, 7.3], [-5.01, 6.02, 7.27], [0.03, 1.63, 7.26], [-0.01, 3.13, 9.32], [-1.2, 5.39, 9.32], [-2.45, 7.6, 9.34], [2.51, 3.15, 9.34], [1.3, 5.32, 9.21], [0.1, 7.51, 9.38], [5.12, 3.18, 9.38], [3.84, 5.32, 9.42], [2.62, 7.45, 9.37], [7.63, 3.11, 9.34], [-2.5, 3.18, 9.39], [-3.68, 5.39, 9.3], [1.29, 0.93, 9.34], [1.18, 2.38, 11.37], [-1.2, 6.99, 11.43], [3.71, 2.75, 11.41], [2.32, 5.74, 11.34], [6.34, 2.42, 11.43], [5.07, 4.74, 11.59], [4.2, 7.03, 11.39], [0.01, 0.1, 11.35], [-1.32, 2.34, 11.39], [-2.29, 4.75, 11.43], [-3.64, 7.03, 11.36], [0.18, 4.68, 11.53]]}, "run_times": ["search for forms and paths on the learned potential PET-MAD, 14 runs (107 to 163 atoms): 2 to 4,138 s each on 8 vCPUs (AMD EPYC, Intel Xeon).", "search for forms and paths on the learned potential PET-MAD, 2 runs (162 to 164 atoms): 2,520 to 5,434 s each on 16 vCPUs (AMD EPYC, Intel Xeon).", "force constants on the learned potential PET-MAD, from which DFT's optimiser starts, 9 runs (162 to 163 atoms): 68 to 304 s each on 8 vCPUs (AMD EPYC, Intel Xeon).", "r²SCAN relaxations of forms, paths and saddles in the DFT code, 11 runs (162 to 163 atoms): 12 to 115 s each on one H100.", "r²SCAN single point, with a search for lower electronic states, in the DFT code, 13 runs (107 to 163 atoms): 37 to 53 s each on one H100.", "PBEsol stresses of the perfect crystal, for its lattice, in the DFT code (1 atoms): 4 s on 16 vCPUs (AMD EPYC).", "PBEsol single point, with a search for lower electronic states, in the DFT code, 3 runs (162 to 163 atoms): 30 to 32 s each on one H100.", "RPBE stresses of the perfect crystal, for its lattice, in the DFT code (1 atoms): 5 s on 16 vCPUs (AMD EPYC).", "RPBE single point, with a search for lower electronic states, in the DFT code, 3 runs (162 to 163 atoms): 25 to 27 s each on one H100.", "PBEsol single point, with a search for lower electronic states, in the DFT code (163 atoms): 26 s on one H200.", "RPBE single point, with a search for lower electronic states, in the DFT code (163 atoms): 27 s on one H200.", "r²SCAN relaxations of forms, paths and saddles in the DFT code, 5 runs (107 to 108 atoms): 139 to 314 s each on 8 vCPUs (AMD EPYC, AMD EPYC 9755, Intel Xeon).", "PBEsol single point, with a search for lower electronic states, in the DFT code, 4 runs (107 to 108 atoms): 364 to 615 s each on 8 vCPUs (AMD EPYC, AMD EPYC 9755).", "RPBE single point, with a search for lower electronic states, in the DFT code, 4 runs (107 to 108 atoms): 389 to 723 s each on 8 vCPUs (AMD EPYC, AMD EPYC 9755).", "r²SCAN single point, with a search for lower electronic states, in the DFT code (108 atoms): 371 s on 16 vCPUs (AMD EPYC)."]}